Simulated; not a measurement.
{"property": "local vibrational modes of a defect", "host": "4H-SiC", "formula": "SiC", "defect": "C on a site of Si paired with C on a site of Si", "symbol": "C_Si–C_Si", "charge": "+2", "space_group_of_the_host": "P6_3mc", "series": ["Local modes of C on a site of Si paired with another defect, in 4H-SiC", "Local modes of C_Si–C_Si in 4H-SiC, by charge", "Local modes of C_Si–C_Si(+2) across hosts"], "method": "Every value is calculated by DFT, and not measured, in the plane-wave PAW program VASP 6.6.1, and is in the meta-GGA r²SCAN unless it's under another method's name. The cell has 96 sites, on the lattice of r²SCAN in our DFT code, with one mean-value k-point, a cutoff of 500 eV and the PAW files C_GW_new and Si. Its charge has a uniform background, and its forces no correction for that. Each run began with a rough one in PBEsol, from neutral atoms, whose mismatch in charge can set off a BRMIX warning there. The form and spin that it starts from were the lowest at this charge in HSE06, in a search of many sites, shapes and spins in our DFT code, on an earlier build, in which this charge is stable for some Fermi levels. That leaves out states whose carrier spreads into the host's bands. Such a search misses a lower form in about 4% of cases. r²SCAN relaxed that start, and moved each light atom (C#2 and C#1) by ±0.02 Å along three axes. The other force constants began as the perfect supercell's in r²SCAN, with guessed springs for new bonds. Those that a local mode needs were then calculated, by further moves along it, until at least 95% of it lay along calculated moves. That analysis is by our own code. To compare methods, the screened hybrid HSE06 and the GGAs PBEsol and RPBE were each set to relax the defect in that cell, and to move it there along the highest of those modes, up to three (only the highest of a degenerate set), allowing for a small change in their shape. All keep that one lattice. Each method's own would change its values. There is no dispersion term, spin–orbit coupling, temperature or zero-point expansion of the lattice.", "lab_check": "For modes of heavier atoms, r²SCAN passed a check against 45 measured lines in semiconductors, with none in an oxide. It found no mode for one. Its harmonic values of the rest were 2.0% off on average and 9% at worst, and its changes between defects in one host were 8% off, with the right sign in 269 of the 270 that were over 3%. HSE06 was about 2% off, and PBEsol and RPBE 3 to 4% too low. Over both H and heavier atoms, 45 isotope shifts were 4.6% off. Most of the measured lines were read in abstracts, reviews and tables, and no mode in a gap of the host's bands was among them.", "known_error": "In 95 defects in oxides, nitrides and other crystals with wide gaps, a cell of about twice this size changed local modes by 0.5% on average and 2.6% at most, but for one that relaxed otherwise. A 2×2×2 k-mesh changed those of about 120 defects by 0.2% on average and 3% at most. Harder PAW files at 950 eV changed 115 defects' modes by 0.5% on average and 7% at most. Moving every atom changed three defects' by at most 0.2%. A mode near a band's edge can count as local in one cell and not in another, and one can be missed if it's weakly localised, above all in a gap, or if it lies mostly on a displaced neighbour. Under 1,000 cm⁻¹ HSE06's values, which come from its forces, are now and then rough. ", "definitions": "A local mode here lies outside the perfect crystal's phonon bands (over 1% above their top, or in a gap and 2.5% clear of them), and has at least 30% of its kinetic energy on the light atoms and their neighbours. The defect's other atoms may have modes of their own, which are given apart, and only where they were calculated and lie over 2% above the bands. The point group is that of the atoms within about 3 Å of the defect, to 0.05 Å. Modes that it makes degenerate are given as one, at their mean, since the cell's shape and its k-points can split them, and can lower the point group too. Wavenumbers are harmonic unless they're called anharmonic, and are for each element's commonest isotope. Whether a mode shows in infrared absorption or Raman scattering isn't calculated. A light atom's force constants and own wavenumbers are with every other atom held, along its three principal axes, and aren't lines of a spectrum. Its quartiles are those of the wavenumbers among which its kinetic energy along that axis is shared once all atoms move. Inside the host's bands these are rough, since they rest mostly on the perfect crystal's force constants, and are no sharp lines. A small v is a vacancy.", "notes": ["In the search this charge was not stable in r²SCAN, so it may not occur in equilibrium.", "In the search r²SCAN preferred a somewhat different structure, so in r²SCAN this one may be metastable.", "As r²SCAN relaxed it, a distance about the light atoms changed by 0.50 Å, so this may not be the searched form.", "It may have further local modes, whose calculation didn't settle."], "structure_in_r²SCAN": {"shape": "One C lies 0.47 Å from a 4-fold site of Si, with 3 C at 1.53 Å. One C lies on a 4-fold site of Si, with 4 C at 1.50 to 1.84 Å. Those two atoms are 3.42 Å apart.", "point_group": "C1", "atoms_Å": {"C#1": "0.000 0.000 0.000", "C#2": "-1.592 -3.030 -0.095", "C#3": "-0.295 -2.719 -0.772", "C#4": "1.315 0.387 -0.673", "C#5": "-1.319 0.380 -0.671", "C#6": "-0.005 -0.389 1.485", "C#7": "-2.913 -2.317 -0.703", "C#8": "-1.557 -3.093 1.537", "C#9": "-1.504 -4.739 -0.772"}, "largest_force_left_eV/Å": 0.005}, "electrons_in_r²SCAN": {"net_spin_μB": 0, "least_gap_within_one_spin_at_the_k_point_eV": 0.93, "energies_of_other_net_spins_above_it_unrelaxed_eV": {"2 μB": 0.89}}, "top_of_the_host's_phonon_bands_in_r²SCAN": "956 cm⁻¹, from the force constants of a perfect cell of 160 sites. Those lack the long-range field of the longest longitudinal optical waves, which may lie higher, or in a gap. Without that field a gap among the optical bands can also close, and a mode in it then isn't listed.", "local_modes": [{"r²SCAN_wavenumber_cm⁻¹": 1074, "degeneracy": 1, "lies": "12% above the host's phonon bands", "motion": "It mainly stretches C#3–C#2.", "shares_of_its_kinetic_energy": {"C#2": 0.53, "C#3": 0.41}, "moves_for_a_longest_of_1": {"C#2": "-0.88 -0.06 0.48", "C#3": "0.78 0.07 -0.40", "C#7": "0.09 0.02 -0.13", "C#8": "0.17 -0.02 0.01", "C#9": "0.06 -0.07 -0.07"}, "changes_of_bonds_with_those_moves": {"C#2–C#3": 1.86, "C#2–C#7": -0.53, "C#2–C#8": -0.45, "C#2–C#9": 0.26}, "direction_of_C#2's_move": "61° from the c axis", "isotopes_in_r²SCAN": [{"change": "¹³C in place of ¹²C at C#2 and C#1", "wavenumber_cm⁻¹": 1052, "shift_cm⁻¹": -21.8}, {"change": "¹³C in place of ¹²C at C#3", "wavenumber_cm⁻¹": 1058, "shift_cm⁻¹": -16.4}], "by_method_cm⁻¹": {"r²SCAN": 1074, "HSE06": 1177, "PBEsol": 1054, "RPBE": 1043}, "methods'_range_as_%_of_their_mean": 12.3}, {"r²SCAN_wavenumber_cm⁻¹": 1003, "degeneracy": 1, "lies": "5% above the host's phonon bands, but so near them that the longest longitudinal optical waves, which the cell lacks, may reach it", "shares_of_its_kinetic_energy": {"C#1": 0.54, "C#4": 0.14, "C#5": 0.13, "C#6": 0.06}, "moves_for_a_longest_of_1": {"C#1": "-1.00 0.00 0.05", "C#4": "0.49 -0.02 -0.12", "C#5": "0.49 0.02 0.08", "C#6": "0.33 0.01 -0.03", "C#7": "-0.06 -0.06 0.01"}, "changes_of_bonds_with_those_moves": {"C#1–C#4": 1.35, "C#1–C#5": -1.29}, "direction_of_C#1's_move": "87° from the c axis", "isotopes_in_r²SCAN": [{"change": "¹³C in place of ¹²C at C#2 and C#1", "wavenumber_cm⁻¹": 983, "shift_cm⁻¹": -20.6}], "by_method_cm⁻¹": {"r²SCAN": 1003, "HSE06": 1044, "PBEsol": 1018, "RPBE": 1007}, "methods'_range_as_%_of_their_mean": 4.0}, {"r²SCAN_wavenumber_cm⁻¹": 997, "degeneracy": 1, "lies": "4% above the host's phonon bands, but so near them that the longest longitudinal optical waves, which the cell lacks, may reach it", "shares_of_its_kinetic_energy": {"C#1": 0.52, "C#6": 0.14, "C#5": 0.09, "C#4": 0.09}, "moves_for_a_longest_of_1": {"C#1": "-0.05 0.33 -0.94", "C#2": "-0.05 0.02 -0.08", "C#3": "0.03 -0.02 0.05", "C#4": "-0.08 -0.09 0.39", "C#5": "0.14 -0.08 0.40", "C#6": "0.01 -0.24 0.47", "C#7": "-0.01 -0.04 0.05", "C#8": "0.09 0.04 0.00"}, "changes_of_bonds_with_those_moves": {"C#2–C#7": -0.11, "C#1–C#4": -0.72, "C#1–C#5": -0.85, "C#1–C#6": 1.51}, "direction_of_C#1's_move": "19° from the c axis", "isotopes_in_r²SCAN": [{"change": "¹³C in place of ¹²C at C#2 and C#1", "wavenumber_cm⁻¹": 977, "shift_cm⁻¹": -19.5}], "by_method_cm⁻¹": {"r²SCAN": 997, "HSE06": 1039, "PBEsol": 1011, "RPBE": 1000}, "methods'_range_as_%_of_their_mean": 4.1}, {"r²SCAN_wavenumber_cm⁻¹": 676, "degeneracy": 1, "lies": "in the gap between the host's phonon bands, from 627 to 740 cm⁻¹", "motion": "It's mostly a motion of other atoms, with under a tenth of its kinetic energy on C#2 and C#1.", "shares_of_its_kinetic_energy": {"C#9": 0.44, "C#7": 0.14, "C#8": 0.05, "C#3": 0.03}, "moves_for_a_longest_of_1": {"C#2": "-0.08 -0.17 0.01", "C#3": "-0.14 0.21 0.06", "C#5": "0.05 0.10 -0.06", "C#7": "-0.10 -0.55 0.11", "C#8": "-0.09 -0.29 -0.16", "C#9": "0.80 -0.18 -0.58"}, "changes_of_bonds_with_those_moves": {"C#2–C#7": -0.19, "C#2–C#8": -0.17, "C#2–C#9": 0.26}, "isotopes_in_r²SCAN": [{"change": "¹³C in place of ¹²C at C#9", "wavenumber_cm⁻¹": 664, "shift_cm⁻¹": -12.0}]}], "light_atoms_in_r²SCAN": [{"atom": "C#2", "neighbours_Å": {"C#3": 1.495, "C#7": 1.619, "C#8": 1.634, "C#9": 1.84}, "principal_axes": [{"axis": "-0.88 -0.10 0.47", "force_constant_eV/Å²": 33.4, "own_wavenumber_cm⁻¹": 869, "quartiles_cm⁻¹": [560, 1070, 1070]}, {"axis": "-0.48 0.31 -0.82", "force_constant_eV/Å²": 23.4, "own_wavenumber_cm⁻¹": 728, "quartiles_cm⁻¹": [580, 760, 880]}, {"axis": "0.06 0.95 0.32", "force_constant_eV/Å²": 9.89, "own_wavenumber_cm⁻¹": 473, "quartiles_cm⁻¹": [280, 450, 520]}]}, {"atom": "C#1", "neighbours_Å": {"C#4": 1.527, "C#5": 1.528, "C#6": 1.535}, "principal_axes": [{"axis": "-1.00 -0.01 0.09", "force_constant_eV/Å²": 30.6, "own_wavenumber_cm⁻¹": 833, "quartiles_cm⁻¹": [570, 1000, 1000]}, {"axis": "0.09 -0.33 0.94", "force_constant_eV/Å²": 30.1, "own_wavenumber_cm⁻¹": 826, "quartiles_cm⁻¹": [550, 1000, 1000]}, {"axis": "0.02 0.94 0.33", "force_constant_eV/Å²": 19.1, "own_wavenumber_cm⁻¹": 658, "quartiles_cm⁻¹": [540, 570, 800]}]}], "bonds_by_method_Å": {"C#2–C#3": {"r²SCAN": 1.495, "HSE06": 1.475, "PBEsol": 1.508, "RPBE": 1.512}, "mean from C#1 to C#4, C#5 and C#6": {"r²SCAN": 1.53, "HSE06": 1.52, "PBEsol": 1.523, "RPBE": 1.529}}, "host_crystal": {"primitive_cell_Å": ["3.0779 0.0000 0.0000", "-1.5390 2.6655 0.0000", "0.0000 0.0000 10.0772"], "supercell_matrices": {"96 sites": [[4, 2, 0], [-2, 2, 0], [1, 2, 1]]}}, "run_times": ["r²SCAN relaxation, force constants and local modes, in VASP, in the small cell (96 atoms): 4,197 s on 16 vCPUs (AMD EPYC).", "HSE06 relaxation and displacements, in VASP, in the small cell (96 atoms): 2,593 s on 32 vCPUs (AMD EPYC).", "PBEsol relaxation and displacements, in VASP, in the small cell (96 atoms): 356 s on 16 vCPUs (AMD EPYC).", "RPBE relaxation and displacements, in VASP, in the small cell (96 atoms): 438 s on 16 vCPUs (AMD EPYC).", "r²SCAN single point at another spin, in VASP, in the small cell (96 atoms): 133 s on 16 vCPUs (AMD EPYC)."]}